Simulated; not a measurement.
{"material": "C2/m CuAl(11-2) on Fddd InOF(101)", "family": "metals on semiconductors and insulators", "design": {"substrate": "InOF", "film": "CuAl", "fit": 1}, "method": "One abrupt interface between two stoichiometric slabs in vacuum, at 0 K, with the film strained to the substrate. Indices are on the axes of each space group's standard setting. Each crystal was relaxed beforehand in r²SCAN+rVV10 in VASP. The learned potential PET-MAD ranked its faces and endings, and with D3 chose the arrangement, and but for magnetic metals and some other magnets set the film's thinning and inner displacements and each slab's far face, which DFT holds as they are. r²SCAN+rVV10 in our DFT code (PAW, 480 eV, dipole correction) relaxed up to 6 Å on each side of the interface, and the same atoms of each slab alone, for up to three pairs of endings. The values are those of the pair with the highest work of separation less the cost of its two cuts, which is the potential's less what the bare slabs gain in DFT. Band edges are those of the unstrained bulk crystals in HSE06, plus any spin–orbit shift from r²SCAN in VASP, lined up by the atoms' potentials in each slab's middle, and followed to the interface along any field there.", "check_against_measurements": {"summary": "The barriers were compared with published measurements on 249 pairs, whatever face was measured and with a pair's two barriers related by its measured gap, and were 0.45 eV off for electrons and 0.53 for holes (root mean square), with the largest misses on wide gaps. Their differences between two substrates under one metal beat predicting none, though for electrons only narrowly without the gaps of over 5 eV, but those between two metals on one substrate didn't: they were 0.44 eV off against 0.38, though 70% of those measured at 0.2 eV or more had the right sign. The works were compared with those of 62 pairs, mostly from liquid drops on ceramics or glass and then raised by 28% (the median by which the solid metals' calculated surface energies exceed their liquids' measured surface tensions), and were 0.76 J/m² too high on average, most of all on nitrides, SiC and diamond, and their differences were worse than predicting none (1.04 against 0.54 J/m²). The dipole is unchecked. Where two metals' barriers were calculated to differ by 0.65 eV or more, the measured difference was typically a third of that, so a ranking of metals is the calculation's, and may not hold in real contacts. The 25 electron barriers that were calculated at 0.6 eV or less, with 1.5 eV or more for holes, were 0.5 eV too low on average. About a fifth of the library was added after this comparison: most of its magnets, ordered alloys and semimetals, every crystal of over 24 atoms, and those with Pr, Nd or a noble gas. Eleven electron barriers with those metals, seven of them Cr's, were then 0.77 eV off, or 0.43 without Cr on BN, which was 2.2 eV too low. Three more were stopped unfinished.", "properties": {"electron barrier": {"bar": "missed, with an error in a change of substrate of 0.63 eV, against a bar of 0.40 and 1.31 for predicting no change", "least_change_taken_as_resolved": "0.65 eV"}, "hole barrier": {"bar": "missed, with an error in a change of substrate of 0.80 eV, against a bar of 0.40 and 1.71 for predicting no change", "least_change_taken_as_resolved": "0.8 eV"}}, "failed": {"a barrier's change between two metals on one substrate": "an error of 0.44 eV, against a bar of 0.40 and 0.38 for predicting no change", "work of separation": "an error in a change of 1.04 J/m², against a bar of 0.45 and 0.54 for predicting no change"}}, "known_limit": "Against measurements of liquid metals on crystals with a gap, this method's works of separation did worse than predicting no change. They are those of ideal, clean faces, and can be many times the measured ones, above all on diamond, SiC and nitrides. Our DFT code often warns that a k-mesh, which is shifted off Γ, lacks the crystal's symmetry. For 107 bulk crystals with that warning, the HSE06 gaps were within 0.1 eV of VASP's. Its effect on the slabs is untested.", "warnings": ["Nothing tests how far the two crystals would react in time, or whether this interface could be grown. Other faces, endings or oxygen contents can give very different values."], "caution": "Some of these results are doubtful; see the notes after them.", "substrate": {"formula": "InOF", "space_group": "Fddd", "lattice_lengths_A": [7.045, 8.39, 10.218], "face": "(101)", "cells_in_the_ending": 1, "outer_planes_before_relaxing": "F, O₂ at 0.7 Å, In₄F₂ at 1.5 Å, O₂ at 2.2 Å (the cut goes through a plane of F₂, and leaves it partly filled, with F)", "on_the_relaxed_bare_face": "each element's outermost atom lies at a depth of 0.0 Å for F, 0.6 Å for O and 1.2 Å for In", "hse06_gap_eV": 3.14, "r2scan_rvv10_gap_without_spin_orbit_coupling_eV": 2.12, "spin_orbit_coupling_included": true, "bare_ionisation_energy_eV": 8.41, "bare_electron_affinity_eV": 5.27}, "film": {"formula": "CuAl", "space_group": "C2/m", "lattice_lengths_A": [11.932, 4.062, 6.834], "face": "(11-2)", "cells_in_the_ending": 1, "outer_planes_before_relaxing": "Cu, CuAl at 0.6 Å, CuAl₂ at 1.1 Å, CuAl at 1.5 Å", "on_the_relaxed_bare_face": "each element's outermost atom lies at a depth of 0.0 Å for Cu and 0.6 Å for Al", "note": "The lattice lengths are the unstrained crystal's, and the bare levels the strained film's.", "bare_work_function_eV": 4.38}, "fit": "1 cell of CuAl(11-2) on 1 of InOF(101), with [1-10] along [10-1], in 52.1 Å² and 134 atoms; the film is strained by −1.5% and −1.7% in the plane and +1.3% along its normal", "values": {"electron_barrier_eV": -0.09, "hole_barrier_eV": 3.24, "work_of_separation_J_per_m2": 1.95, "shortest_distance_across_A": 1.76, "interface_dipole_eV": -0.8}, "standard_errors": {"electron_barrier_eV": 0.2, "hole_barrier_eV": 0.2, "interface_dipole_eV": 0.2}, "definitions": {"electron_barrier_eV": "The substrate's conduction edge less the Fermi level.", "hole_barrier_eV": "The Fermi level less the substrate's valence edge.", "work_of_separation_J_per_m2": "The energy to part the interface into two relaxed slabs, with the film still strained.", "shortest_distance_across_A": "The shortest distance between an atom of the substrate and one of the film.", "interface_dipole_eV": "How far joining raises the film's levels against the substrate's, from where a common vacuum level puts them.", "standard_errors": "Rough allowances for tied endings, a field in a slab, charge in r²SCAN's bands or a semimetal's gap on the k-mesh. They aren't statistical, and leave out the method's own error."}, "search": ["the learned potential PET-MAD, with D3's dispersion, relaxed 96 placings of 3 pairs of endings, and has a work of separation of 2.09 J/m² for this one", "InOF ends, before relaxing and in one cell of its face, in F, O₂ at 0.7 Å, In₄F₂ at 1.5 Å, O₂ at 2.2 Å (the cut goes through a plane of F₂, and leaves it partly filled, with F)", "CuAl ends, before relaxing and in one cell of its face, in Cu, CuAl at 0.6 Å, CuAl₂ at 1.1 Å, CuAl at 1.5 Å"], "other_endings": ["in the same DFT with CuAl ending in CuAl, CuAl₂ at 0.6 Å, CuAl at 0.9 Å, CuAl at 1.4 Å, which ranks 0.11 J/m² behind: electron barrier −0.37 eV, hole barrier 3.51 eV, dipole −0.47 eV and work of separation 1.84 J/m², with a bare work function of 4.43 eV for CuAl and Al–F nearest across (its joined cell's furthest atom, of F, moved 1.21 Å; less sure, for charge in r²SCAN's own bands, a negative barrier, a rearranged joined cell and the start of a reaction or of mixing)", "in the same DFT with CuAl ending in Cu, Cu at 0.6 Å, CuAl at 1.1 Å, CuAl₂ at 1.7 Å, which ranks 0.30 J/m² behind: electron barrier −0.14 eV, hole barrier 3.28 eV, dipole −0.89 eV and work of separation 1.80 J/m², with a bare work function of 4.24 eV for CuAl and Al–F nearest across (its joined cell's furthest atom, of Al, moved 0.80 Å; less sure, for charge in r²SCAN's own bands and a negative barrier)"], "bonding": "shortest distance across 1.76 Å (Al–O, the film's atom first); contacts within 1.17 times their covalent radii and 0.7 Å of both atoms' shortest: Al–O 3.8 per nm² at 1.76–1.79 Å, Al–F 1.9 per nm² at 1.80 Å, Cu–F 1.9 per nm² at 2.11 Å, Cu–In 3.8 per nm² at 2.55–2.61 Å", "structure": {"cell_A": [[6.206, 0.0, 0.0], [0.0, 8.39, 0.0], [0.0, 0.0, 46.08]], "symbols": "F O O In In In In F F O O F F O O In In In In F F O O F F O O In In In In F F O O F F O O In In In In F F O O F F O O In In In In F F O O F F O O In In In In F F O O F F O O In In In In F F O O F Cu Al Al Cu Al Cu Al Al Cu Cu Cu Al Al Cu Al Cu Al Al Cu Cu Cu Al Al Cu Al Cu Al Al Cu Cu Cu Al Al Cu Al Cu Al Al Cu Cu Cu Al Al Cu Al Cu Al Al Cu Cu", "substrate_atoms": 84, "positions_from_the_learned_potential_A": [[1.41, 7.46, 6.69], [1.52, 2.11, 7.28], [4.69, 8.34, 7.3], [2.55, 3.74, 8.08], [5.91, 6.76, 7.95], [2.68, 0.33, 7.89], [5.84, 1.6, 8.12], [0.92, 5.07, 7.72], [4.14, 5.06, 7.64], [0.79, 0.04, 8.95], [3.88, 2.13, 8.75], [0.13, 3.18, 9.51], [3.12, 7.16, 9.36], [5.75, 6.26, 10.06], [2.62, 4.21, 10.14], [0.7, 7.97, 10.96], [3.8, 2.51, 10.91], [0.67, 4.62, 10.97], [3.79, 5.9, 10.91], [5.34, 1.06, 10.93], [2.33, 1.0, 11.0], [4.91, 4.21, 11.72], [1.83, 6.29, 11.73], [4.34, 7.34, 12.38], [1.24, 3.15, 12.38], [3.74, 2.1, 13.04], [0.64, 0.0, 13.04], [4.89, 3.78, 13.83], [1.79, 6.71, 13.83], [4.89, 0.42, 13.83], [1.79, 1.68, 13.83], [3.34, 5.24, 13.83], [0.24, 5.24, 13.83], [2.94, 0.0, 14.63], [6.04, 2.1, 14.63], [2.34, 3.15, 15.28], [5.45, 7.34, 15.28], [1.75, 6.29, 15.94], [4.85, 4.2, 15.94], [2.9, 7.97, 16.73], [6.0, 2.52, 16.73], [2.9, 4.61, 16.73], [6.0, 5.87, 16.73], [1.34, 1.05, 16.73], [4.45, 1.05, 16.73], [0.94, 4.2, 17.53], [4.05, 6.29, 17.53], [0.34, 7.34, 18.18], [3.45, 3.15, 18.18], [5.95, 2.1, 18.84], [2.85, 0.0, 18.84], [0.9, 3.78, 19.63], [4.0, 6.71, 19.63], [0.9, 0.42, 19.63], [4.0, 1.68, 19.63], [5.55, 5.24, 19.63], [2.45, 5.24, 19.63], [5.15, 0.0, 20.43], [2.05, 2.1, 20.43], [4.55, 3.15, 21.08], [1.45, 7.34, 21.08], [3.98, 6.31, 21.78], [0.85, 4.18, 21.75], [5.25, 7.92, 22.49], [2.15, 2.55, 22.45], [5.1, 4.61, 22.55], [2.01, 5.88, 22.48], [3.53, 0.83, 22.69], [0.58, 0.99, 22.67], [3.1, 4.27, 23.37], [0.1, 6.23, 23.36], [2.33, 7.18, 24.32], [5.33, 2.88, 23.74], [2.12, 2.12, 24.51], [5.19, 8.33, 24.67], [3.08, 3.84, 25.51], [0.04, 6.64, 25.5], [3.22, 0.47, 25.21], [0.14, 1.74, 25.16], [0.51, 3.8, 25.8], [4.52, 5.37, 25.21], [1.43, 0.6, 26.47], [4.49, 2.03, 26.22], [3.43, 7.16, 26.84], [4.95, 3.95, 39.39], [5.56, 6.26, 39.05], [5.07, 1.61, 39.02], [3.62, 7.83, 38.91], [3.06, 5.32, 39.04], [2.88, 2.86, 38.63], [1.55, 0.82, 38.56], [0.78, 4.07, 38.19], [1.52, 6.76, 38.03], [5.75, 8.18, 37.56], [3.72, 1.08, 36.94], [4.47, 3.62, 36.89], [3.73, 6.99, 36.58], [2.36, 4.94, 36.43], [1.96, 2.47, 36.28], [1.55, 0.02, 36.06], [0.19, 6.3, 36.0], [5.65, 1.39, 35.58], [0.23, 3.87, 35.5], [4.42, 5.25, 34.97], [2.42, 6.61, 34.44], [3.2, 0.71, 34.42], [2.43, 4.16, 34.02], [1.09, 2.06, 33.88], [0.67, 8.0, 33.72], [0.26, 5.55, 33.56], [5.13, 3.45, 33.42], [4.35, 6.9, 33.02], [5.13, 1.0, 32.99], [3.12, 2.37, 32.47], [1.11, 3.75, 31.95], [1.91, 6.23, 31.85], [1.14, 1.3, 31.45], [5.99, 7.58, 31.36], [5.59, 5.14, 31.16], [5.16, 2.68, 31.05], [3.77, 0.57, 30.95], [3.05, 3.99, 30.51], [3.83, 6.51, 30.37], [1.78, 7.84, 29.87], [5.95, 0.91, 29.45], [0.58, 3.36, 29.33], [6.0, 6.85, 28.8], [4.72, 4.65, 28.87], [4.48, 2.26, 27.98], [3.9, 8.34, 28.67], [2.63, 6.17, 28.09], [1.76, 1.22, 28.09], [2.57, 3.73, 28.08], [0.57, 5.05, 27.41]], "relaxed_positions_A": [[1.41, 7.46, 6.69], [1.52, 2.11, 7.28], [4.69, 8.34, 7.3], [2.55, 3.74, 8.08], [5.91, 6.76, 7.95], [2.68, 0.33, 7.89], [5.84, 1.6, 8.12], [0.92, 5.07, 7.72], [4.14, 5.06, 7.64], [0.79, 0.04, 8.95], [3.88, 2.13, 8.75], [0.13, 3.18, 9.51], [3.12, 7.16, 9.36], [5.75, 6.26, 10.06], [2.62, 4.21, 10.14], [0.7, 7.97, 10.96], [3.8, 2.51, 10.91], [0.67, 4.62, 10.97], [3.79, 5.9, 10.91], [5.34, 1.06, 10.93], [2.33, 1.0, 11.0], [4.91, 4.21, 11.72], [1.83, 6.29, 11.73], [4.34, 7.34, 12.38], [1.24, 3.15, 12.38], [3.74, 2.1, 13.04], [0.64, 0.0, 13.04], [4.89, 3.78, 13.83], [1.79, 6.71, 13.83], [4.89, 0.42, 13.83], [1.79, 1.68, 13.83], [3.34, 5.24, 13.83], [0.24, 5.24, 13.83], [2.94, 0.0, 14.63], [6.04, 2.1, 14.63], [2.34, 3.15, 15.28], [5.45, 7.34, 15.28], [1.75, 6.29, 15.94], [4.85, 4.2, 15.94], [2.9, 7.97, 16.73], [6.0, 2.52, 16.73], [2.9, 4.61, 16.73], [6.0, 5.87, 16.73], [1.34, 1.05, 16.73], [4.45, 1.05, 16.73], [0.94, 4.2, 17.53], [4.05, 6.29, 17.53], [0.34, 7.34, 18.18], [3.45, 3.15, 18.18], [5.95, 2.1, 18.84], [2.85, 0.0, 18.84], [0.9, 3.78, 19.63], [4.0, 6.71, 19.63], [0.9, 0.42, 19.63], [4.0, 1.68, 19.63], [5.55, 5.24, 19.63], [2.45, 5.24, 19.63], [5.15, 0.0, 20.43], [2.05, 2.1, 20.43], [4.55, 3.15, 21.08], [1.45, 7.34, 21.08], [3.98, 6.3, 21.76], [0.84, 4.18, 21.74], [5.21, 7.93, 22.52], [2.12, 2.53, 22.47], [5.09, 4.6, 22.61], [2.01, 5.88, 22.51], [3.52, 0.84, 22.54], [0.56, 0.98, 22.56], [3.07, 4.25, 23.36], [0.1, 6.24, 23.36], [2.39, 7.22, 24.24], [5.33, 2.82, 23.7], [2.11, 2.07, 24.49], [5.18, 8.34, 24.66], [3.0, 3.84, 25.54], [-0.0, 6.62, 25.52], [3.22, 0.47, 25.29], [0.13, 1.75, 25.21], [0.51, 3.83, 25.69], [4.51, 5.33, 25.13], [1.44, 0.64, 26.52], [4.49, 2.05, 26.24], [3.4, 7.13, 26.84], [4.94, 3.96, 39.47], [5.55, 6.27, 39.13], [5.06, 1.61, 39.1], [3.61, 7.84, 38.99], [3.05, 5.33, 39.11], [2.87, 2.87, 38.71], [1.54, 0.83, 38.63], [0.77, 4.07, 38.26], [1.51, 6.77, 38.11], [5.74, 8.18, 37.63], [3.71, 1.08, 37.02], [4.46, 3.62, 36.97], [3.72, 7.0, 36.66], [2.35, 4.94, 36.51], [1.95, 2.48, 36.36], [1.54, 0.03, 36.13], [0.18, 6.31, 36.08], [5.64, 1.4, 35.66], [0.22, 3.87, 35.58], [4.41, 5.26, 35.04], [2.41, 6.62, 34.52], [3.19, 0.72, 34.49], [2.42, 4.16, 34.1], [1.08, 2.07, 33.96], [0.66, 8.01, 33.8], [0.25, 5.56, 33.63], [5.12, 3.46, 33.5], [4.34, 6.91, 33.1], [5.12, 1.01, 33.07], [3.11, 2.38, 32.53], [1.12, 3.77, 31.97], [1.89, 6.23, 31.88], [1.13, 1.31, 31.5], [6.0, 7.6, 31.4], [5.58, 5.15, 31.2], [5.16, 2.7, 31.12], [3.78, 0.6, 30.99], [3.05, 3.98, 30.52], [3.82, 6.53, 30.43], [1.79, 7.87, 29.91], [5.96, 0.93, 29.48], [0.55, 3.38, 29.34], [6.03, 6.84, 28.85], [4.72, 4.69, 28.88], [4.48, 2.28, 28.02], [3.92, 8.34, 28.72], [2.64, 6.17, 28.15], [1.79, 1.26, 28.13], [2.58, 3.73, 28.12], [0.59, 5.02, 27.43]], "largest_force_eV_per_A": 0.026}, "notes_on_the_results": {"warnings": ["InOF's bare levels, and so the dipole, are those of its partly filled plane, and may be far from a real surface's. So may the line-up, where the crystals hardly bond.", "The Fermi level has reached r²SCAN's own conduction band, whose carriers hold it back, so the barriers are less sure. The edges are read just behind the relaxed atoms.", "A negative barrier's size isn't reliable, since the edges were corrected after the charge had settled, and the k-mesh misses the band's extremum. It means that there is little or no barrier, and that the other is about the gap.", "The joined cell has rearranged, moving an atom of F in InOF by 1.8 Å, and another search could end elsewhere."]}, "run_times": ["structure search with the learned potential PET-MAD and D3 (134 atoms): 811 s on 16 vCPUs (AMD EPYC).", "r²SCAN+rVV10 potentials and edges of a bulk crystal in our DFT code (12 atoms): 18 s on 16 vCPUs (AMD EPYC).", "HSE06 band edges of a bulk crystal in our DFT code (12 atoms): 10 s on 16 vCPUs (AMD EPYC).", "r²SCAN+rVV10 relaxation of a slab in our DFT code, 7 runs (50 to 134 atoms): 46 to 281 s each on 16 vCPUs (AMD EPYC).", "r²SCAN+rVV10 single point of a slab in our DFT code, 7 runs (50 to 134 atoms): 59 to 349 s each on 16 vCPUs (AMD EPYC)."]}